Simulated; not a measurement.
{"formula": "MgNi6In8", "space_group": "R-3", "property": "plasma frequency and Fermi velocity", "method": {"name": "r²SCAN", "program": "The DFT code and BoltzTraP2 26.3.1", "known_error": "In our tests on 28 metals, its plasma frequencies missed the measured ones by 13% in the median and were mostly too high, most of all in the magnets Fe and FeSn, at 1.7 and 2.6 times the measured."}, "notes": ["BoltzTraP2 interpolated the bands from 2892 irreducible k-points. The sums over the Fermi surface are at 300 K, without spin–orbit coupling. The plasma frequency is Drude's, unscreened. All electrons are taken to have one mean free path λ, which isn't calculated. Correlations that make electrons heavier are left out."], "structure": {"cell": {"a": 7.575, "c": 15.787}, "sites": [["Mg", "3a", 0, 0, 0], ["Ni", "18f", -0.0028, 0.3307, 0.6195], ["In", "6c", 0, 0, 0.3319], ["In", "18f", 0.0045, 0.3247, 0.1171]], "relaxed_in": "r²SCAN", "starting_structure": "a guess, made by putting other elements into a known structure and scaling its cell"}, "values": {"plasma_frequency_eV": 4.58, "rms_fermi_velocity_1e5_m_per_s": 6.52, "resistivity_times_mean_free_path_1e-16_ohm_m2": 16.4, "lowest_plasma_frequency_eV": 4.11, "highest_plasma_frequency_eV": 4.8, "resistivity_times_mean_free_path_along_best_axis_1e-16_ohm_m2": 15.5, "resistivity_times_mean_free_path_along_worst_axis_1e-16_ohm_m2": 18.5}, "ground_state": {"method": "r²SCAN", "program": "dft", "energy_above_hull_meV_per_atom": 0, "magnetic_order": "none"}, "notes_on_the_results": {"notes": ["The plasma frequency is 4.80 eV in the ab plane and 4.11 along c, with a root mean square of 4.58. On their own k-mesh, these sums have 0.33 states per eV and atom at the Fermi level.", "The resistivity times λ is 15.5 × 10⁻¹⁶ Ω m² in the ab plane and 18.5 along c, with a harmonic mean of 16.4."]}, "run_times": {"this_property": ["r²SCAN single point with band energies, 12 runs (15 atoms, 162 k-points): from 11 s (bands at 56 k-points) to 3.2 min (bands at 964 k-points) on 16 vCPUs, summing to 11 min.", "BoltzTraP2, band interpolation and Boltzmann transport, 5 runs (15 atoms, 6 bands): from 8 s (56 irreducible k-points) to 76 s (2,892 irreducible k-points) on 4 vCPUs (AMD EPYC), summing to 2.0 min.", "Together these used 3.1 vCPU-hours."]}}